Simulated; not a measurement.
{"material": "I4/m Zr₅Te₄(100) on Ia-3 Gd₂O₃(110)", "family": "metals on semiconductors and insulators", "design": {"substrate": "Gd2O3", "film": "Zr5Te4", "fit": 1}, "method": "One abrupt interface between two stoichiometric slabs in vacuum, at 0 K, with the film strained to the substrate. Indices are on the axes of each space group's standard setting. Each crystal was relaxed beforehand in r²SCAN+rVV10 in VASP. The learned potential PET-MAD ranked its faces and endings, and with D3 chose the arrangement, and but for magnetic metals and some other magnets set the film's thinning and inner displacements and each slab's far face, which DFT holds as they are. r²SCAN+rVV10 in our DFT code (PAW, 480 eV, dipole correction) relaxed up to 6 Å on each side of the interface, and the same atoms of each slab alone, for up to three pairs of endings. The values are those of the pair with the highest work of separation less the cost of its two cuts, which is the potential's less what the bare slabs gain in DFT. Band edges are those of the unstrained bulk crystals in HSE06, plus any spin–orbit shift from r²SCAN in VASP, lined up by the atoms' potentials in each slab's middle, and followed to the interface along any field there.", "check_against_measurements": {"summary": "The barriers were compared with published measurements on 249 pairs, whatever face was measured and with a pair's two barriers related by its measured gap, and were 0.45 eV off for electrons and 0.53 for holes (root mean square), with the largest misses on wide gaps. Their differences between two substrates under one metal beat predicting none, though for electrons only narrowly without the gaps of over 5 eV, but those between two metals on one substrate didn't: they were 0.44 eV off against 0.38, though 70% of those measured at 0.2 eV or more had the right sign. The works were compared with those of 62 pairs, mostly from liquid drops on ceramics or glass and then raised by 28% (the median by which the solid metals' calculated surface energies exceed their liquids' measured surface tensions), and were 0.76 J/m² too high on average, most of all on nitrides, SiC and diamond, and their differences were worse than predicting none (1.04 against 0.54 J/m²). The dipole is unchecked. Where two metals' barriers were calculated to differ by 0.65 eV or more, the measured difference was typically a third of that, so a ranking of metals is the calculation's, and may not hold in real contacts. The 25 electron barriers that were calculated at 0.6 eV or less, with 1.5 eV or more for holes, were 0.5 eV too low on average. About a fifth of the library was added after this comparison: most of its magnets, ordered alloys and semimetals, every crystal of over 24 atoms, and those with Pr, Nd or a noble gas. Eleven electron barriers with those metals, seven of them Cr's, were then 0.77 eV off, or 0.43 without Cr on BN, which was 2.2 eV too low. Three more were stopped unfinished.", "properties": {"electron barrier": {"bar": "missed, with an error in a change of substrate of 0.63 eV, against a bar of 0.40 and 1.31 for predicting no change", "least_change_taken_as_resolved": "0.65 eV"}, "hole barrier": {"bar": "missed, with an error in a change of substrate of 0.80 eV, against a bar of 0.40 and 1.71 for predicting no change", "least_change_taken_as_resolved": "0.8 eV"}}, "failed": {"a barrier's change between two metals on one substrate": "an error of 0.44 eV, against a bar of 0.40 and 0.38 for predicting no change", "work of separation": "an error in a change of 1.04 J/m², against a bar of 0.45 and 0.54 for predicting no change"}}, "known_limit": "Against measurements of liquid metals on crystals with a gap, this method's works of separation did worse than predicting no change. They are those of ideal, clean faces, and can be many times the measured ones, above all on diamond, SiC and nitrides. Where our DFT code holds a lanthanide's 4f shell in the core, it uses pslibrary's PAW files with an added f projector. That projector was set by agreement with VASP, so a repeat in VASP isn't wholly independent.", "warnings": ["The 4f electrons of Gd are held in the core, as for a trivalent atom, by pslibrary's PAW files with an added f projector that was set by agreement with VASP.", "Only those faces of Gd₂O₃ that have small cells were tried, so it may have one of lower energy.", "Nothing tests how far the two crystals would react in time, or whether this interface could be grown. Other faces, endings or oxygen contents can give very different values."], "caution": "Some of these results are doubtful; see the notes after them.", "substrate": {"formula": "Gd2O3", "space_group": "Ia-3", "lattice_lengths_A": [10.717, 10.717, 10.717], "face": "(110)", "cells_in_the_ending": 1, "outer_planes_before_relaxing": "Gd₃O₃, GdO₃ at 0.4 Å, GdO₃ at 1.9 Å, Gd₃O₂ at 2.2 Å", "on_the_relaxed_bare_face": "each element's outermost atom lies at a depth of 0.0 Å for O and 0.0 Å for Gd", "hse06_gap_eV": 5.39, "r2scan_rvv10_gap_without_spin_orbit_coupling_eV": 4.34, "spin_orbit_coupling_included": true, "bare_ionisation_energy_eV": 5.69, "bare_electron_affinity_eV": 0.3}, "film": {"formula": "Zr5Te4", "space_group": "I4/m", "lattice_lengths_A": [10.804, 10.804, 3.87], "face": "(100)", "cells_in_the_ending": 1, "outer_planes_before_relaxing": "Te, Zr at 1.0 Å, Zr at 1.6 Å, Te at 2.5 Å", "on_the_relaxed_bare_face": "each element's outermost atom lies at a depth of 0.0 Å for Te and 1.1 Å for Zr", "note": "The lattice lengths are the unstrained crystal's, and the bare levels the strained film's.", "bare_work_function_eV": 3.46}, "fit": "4 cells of Zr₅Te₄(100) on 2 of Gd₂O₃(110), with [010] along [001], in 162.4 Å² and 308 atoms; the film is strained by −0.8% and −2.1% in the plane and +1.6% along its normal", "values": {"electron_barrier_eV": 1.22, "hole_barrier_eV": 4.17, "work_of_separation_J_per_m2": 0.83, "shortest_distance_across_A": 2.06, "interface_dipole_eV": 1.94}, "standard_errors": {"work_of_separation_J_per_m2": 0.01, "electron_barrier_eV": 0.15, "hole_barrier_eV": 0.15, "interface_dipole_eV": 0.25, "shortest_distance_across_A": 0.01}, "definitions": {"electron_barrier_eV": "The substrate's conduction edge less the Fermi level.", "hole_barrier_eV": "The Fermi level less the substrate's valence edge.", "work_of_separation_J_per_m2": "The energy to part the interface into two relaxed slabs, with the film still strained.", "shortest_distance_across_A": "The shortest distance between an atom of the substrate and one of the film.", "interface_dipole_eV": "How far joining raises the film's levels against the substrate's, from where a common vacuum level puts them.", "standard_errors": "Rough allowances for tied endings, a field in a slab, charge in r²SCAN's bands or a semimetal's gap on the k-mesh. They aren't statistical, and leave out the method's own error."}, "search": ["the learned potential PET-MAD, with D3's dispersion, relaxed 64 placings of 2 pairs of endings, and has a work of separation of 0.87 J/m² for this one", "Gd₂O₃ ends, before relaxing and in one cell of its face, in Gd₃O₃, GdO₃ at 0.4 Å, GdO₃ at 1.9 Å, Gd₃O₂ at 2.2 Å", "Zr₅Te₄ ends, before relaxing and in one cell of its face, in Te, Zr at 1.0 Å, Zr at 1.6 Å, Te at 2.5 Å", "the potential has no spin, and was given Y in place of Gd"], "other_endings": ["in the same DFT with Gd₂O₃ ending in GdO₃, Gd₃O₂ at 0.4 Å, O at 0.6 Å, Gd₃O₃ at 2.1 Å, which ranks 0.02 J/m² behind: electron barrier 1.52 eV, hole barrier 3.87 eV, dipole +1.44 eV and work of separation 0.81 J/m², with a bare ionisation energy of 5.90 eV for Gd₂O₃ and Zr–O nearest across (its joined cell's furthest atom, of O, moved 1.17 Å)", "another pair of endings ties with the first, in this ranking or in the potential's alone, so its values could have come first"], "bonding": "shortest distance across 2.06 Å (Zr–O, the film's atom first); contacts within 1.17 times their covalent radii and 0.7 Å of both atoms' shortest: Zr–O 2.5 per nm² at 2.06–2.13 Å, Te–Gd 3.7 per nm² at 3.01–3.77 Å", "structure": {"cell_A": [[6.187, 8.75, 0.0], [-12.375, 8.75, 0.0], [0.0, 0.0, 50.4]], "symbols": "O Gd O O Gd Gd O O Gd O Gd O O O Gd Gd O O O Gd O Gd O O Gd Gd O O Gd O Gd O O O Gd Gd O O O Gd O Gd O O Gd Gd O O Gd O Gd O O O Gd Gd O O O Gd O Gd O O Gd Gd O O Gd O Gd O O O Gd Gd O O O Gd O Gd O O Gd Gd O O Gd O Gd O O O Gd Gd O O O Gd O Gd O O Gd Gd O O Gd O Gd O O O Gd Gd O O O Gd O Gd O O Gd Gd O O Gd O Gd O O O Gd Gd O O O Gd O Gd O O Gd Gd O O Gd O Gd O O O Gd Gd O O O Gd O Gd O O Gd Gd O O Gd O Gd O O O Gd Gd O O O Gd O Gd O O Gd Gd O O Gd O Gd O O O Gd Gd O O O Gd Te Zr Zr Te Zr Te Zr Zr Te Te Zr Zr Te Zr Te Zr Zr Te Te Zr Zr Te Zr Te Zr Zr Te Te Zr Zr Te Zr Te Zr Zr Te Te Zr Zr Te Zr Te Zr Zr Te Te Zr Zr Te Zr Te Zr Zr Te Te Zr Zr Te Zr Te Zr Zr Te Te Zr Zr Te Zr Te Zr Zr Te Te Zr Zr Te Zr Te Zr Zr Te Te Zr Zr Te Zr Te Zr Zr Te Te Zr Zr Te Zr Te Zr Zr Te Te Zr Zr Te Zr Te Zr Zr Te", "substrate_atoms": 200, "positions_from_the_learned_potential_A": [[0.88, 4.3, 7.24], [-8.03, 8.96, 7.44], [-8.52, 11.08, 7.31], [-5.66, 14.73, 7.47], [1.56, 2.26, 7.62], [4.66, 6.6, 7.63], [2.48, 7.08, 7.52], [-3.74, 10.77, 7.82], [-1.24, 4.23, 7.78], [-10.09, 8.77, 7.84], [1.75, 5.41, 8.94], [5.31, 7.93, 9.15], [-7.05, 9.6, 9.23], [-8.29, 14.04, 9.21], [-7.91, 11.79, 9.32], [-1.75, 7.35, 9.23], [-5.69, 12.17, 9.45], [2.13, 3.16, 9.52], [-0.47, 5.47, 9.46], [-4.81, 10.03, 9.55], [-0.74, 8.64, 10.86], [4.43, 6.73, 10.99], [2.1, 6.54, 10.94], [-0.47, 2.34, 11.12], [-1.54, 4.38, 11.2], [-7.74, 8.75, 11.21], [-5.71, 15.17, 11.26], [-8.28, 10.97, 11.44], [-10.62, 10.79, 11.43], [-5.44, 8.83, 11.52], [-1.35, 7.52, 12.8], [-5.7, 12.02, 12.87], [-8.27, 14.39, 12.89], [-0.49, 5.32, 12.97], [1.74, 5.74, 13.04], [-4.45, 10.12, 13.04], [2.08, 3.5, 13.11], [0.86, 7.94, 13.19], [-11.52, 9.57, 13.2], [-7.93, 12.17, 13.28], [3.95, 8.74, 14.61], [-4.83, 13.26, 14.7], [-2.35, 6.8, 14.71], [-8.54, 10.62, 14.84], [-7.73, 15.31, 14.93], [1.55, 2.19, 14.93], [-0.74, 2.5, 15.03], [2.35, 6.32, 15.16], [1.74, 8.61, 15.17], [-7.04, 13.13, 15.25], [-4.45, 9.71, 16.59], [2.24, 3.55, 16.66], [-0.86, 5.19, 16.67], [-11.36, 9.63, 16.76], [-1.74, 7.38, 16.83], [-7.93, 11.76, 16.83], [0.49, 7.81, 16.9], [5.18, 7.49, 16.98], [-6.68, 9.86, 16.99], [1.35, 5.61, 17.06], [-6.93, 13.05, 18.4], [1.35, 2.32, 18.48], [-4.1, 10.89, 18.5], [2.6, 6.7, 18.63], [-7.73, 8.75, 18.72], [-1.55, 4.38, 18.72], [-8.79, 10.8, 18.82], [-2.08, 6.61, 18.95], [-7.54, 15.18, 18.96], [0.74, 4.45, 19.04], [-7.54, 11.87, 20.33], [0.48, 7.69, 20.45], [-11.42, 9.96, 20.41], [-6.65, 9.72, 20.51], [-4.44, 10.13, 20.55], [1.75, 5.75, 20.53], [5.18, 7.85, 20.7], [-5.3, 12.35, 20.73], [-8.42, 13.94, 20.71], [-1.78, 7.86, 20.74], [0.92, 4.34, 22.05], [-7.97, 8.87, 22.18], [-8.63, 11.08, 22.11], [-5.48, 15.06, 22.6], [1.52, 2.17, 22.41], [-7.82, 15.16, 22.41], [2.38, 6.94, 22.51], [-3.77, 10.73, 22.64], [-1.3, 4.37, 22.59], [-10.17, 8.76, 22.77], [1.72, 5.16, 23.98], [5.88, 8.55, 25.13], [-7.18, 9.49, 24.12], [-8.43, 13.72, 23.81], [-8.08, 11.62, 24.19], [-1.83, 7.32, 24.11], [-5.92, 11.92, 23.83], [1.99, 3.0, 24.4], [-0.38, 5.74, 24.22], [-5.09, 9.88, 24.26], [-2.22, 13.05, 7.24], [1.25, 8.96, 7.44], [0.76, 11.08, 7.31], [-2.57, 5.98, 7.47], [-1.53, 11.01, 7.62], [-4.62, 6.6, 7.63], [-6.8, 7.08, 7.52], [-0.64, 2.02, 7.82], [-4.33, 12.98, 7.78], [-0.81, 8.77, 7.84], [-7.53, 5.41, 8.94], [-3.97, 7.93, 9.15], [2.23, 9.6, 9.23], [-5.19, 5.29, 9.21], [1.38, 11.79, 9.32], [-4.84, 16.1, 9.23], [-2.6, 3.42, 9.45], [-0.96, 11.91, 9.52], [-3.56, 14.22, 9.46], [-1.72, 1.28, 9.55], [-10.02, 8.64, 10.86], [-4.85, 6.73, 10.99], [-7.18, 6.54, 10.94], [-3.56, 11.09, 11.12], [-4.63, 13.13, 11.2], [1.54, 8.75, 11.21], [-2.62, 6.42, 11.26], [1.0, 10.97, 11.44], [-1.34, 10.79, 11.43], [3.84, 8.83, 11.52], [-10.63, 7.52, 12.8], [-2.6, 3.27, 12.87], [-5.18, 5.64, 12.89], [-3.58, 14.07, 12.97], [-7.54, 5.74, 13.04], [-1.35, 1.37, 13.04], [-1.01, 12.25, 13.11], [-8.43, 7.94, 13.19], [-2.24, 9.57, 13.2], [-4.83, 3.42, 13.28], [-5.33, 8.74, 14.61], [-1.74, 4.51, 14.7], [-5.45, 15.55, 14.71], [0.74, 10.62, 14.84], [-4.64, 6.56, 14.93], [-1.55, 10.94, 14.93], [-3.83, 11.25, 15.03], [-6.93, 6.32, 15.16], [-7.54, 8.61, 15.17], [-3.95, 4.38, 15.25], [-1.35, 0.96, 16.59], [-0.86, 12.3, 16.66], [-3.95, 13.94, 16.67], [-2.08, 9.63, 16.76], [-4.83, 16.13, 16.83], [1.35, 11.76, 16.83], [-8.79, 7.81, 16.9], [-4.1, 7.49, 16.98], [2.6, 9.86, 16.99], [-7.93, 5.61, 17.06], [-3.83, 4.3, 18.4], [-1.74, 11.07, 18.48], [-1.01, 2.14, 18.5], [-6.68, 6.7, 18.63], [1.55, 8.75, 18.72], [-4.64, 13.13, 18.72], [0.49, 10.8, 18.82], [-5.18, 15.36, 18.95], [-4.45, 6.43, 18.96], [-2.35, 13.2, 19.04], [-4.45, 3.15, 20.34], [-8.83, 7.62, 20.41], [-2.04, 10.11, 20.51], [2.58, 9.68, 20.55], [-1.38, 1.35, 20.57], [-7.54, 5.74, 20.56], [-4.09, 7.94, 20.58], [-2.24, 3.52, 20.73], [-5.35, 5.18, 20.73], [-4.87, 16.55, 20.79], [-2.19, 13.15, 22.37], [1.3, 8.82, 22.18], [0.79, 11.1, 22.35], [-2.39, 6.29, 22.23], [-1.55, 10.93, 22.55], [-4.67, 6.63, 22.43], [-6.93, 6.9, 22.48], [-0.74, 1.93, 22.72], [-4.52, 12.91, 22.66], [-0.89, 8.76, 22.77], [-7.4, 5.43, 24.07], [-3.92, 8.05, 23.97], [2.64, 10.02, 24.96], [-5.22, 5.26, 24.0], [1.56, 11.98, 24.24], [-4.76, 16.24, 24.27], [-2.47, 3.6, 24.21], [-0.73, 12.08, 24.82], [-3.18, 14.89, 25.02], [-1.44, 1.76, 24.74], [-2.76, 12.48, 43.16], [-5.39, 12.04, 42.01], [-3.55, 14.64, 41.38], [-4.87, 9.49, 40.73], [-6.2, 14.17, 40.06], [-10.6, 7.96, 39.54], [-5.87, 11.36, 38.69], [-3.83, 14.26, 38.0], [-7.43, 9.14, 37.65], [-6.54, 13.71, 37.04], [-10.12, 8.6, 36.71], [-8.11, 11.47, 36.05], [-3.32, 14.94, 35.17], [-7.75, 8.69, 34.61], [-6.0, 11.18, 34.04], [-10.49, 8.09, 33.17], [-8.48, 10.96, 32.51], [-2.79, 12.42, 32.18], [-8.08, 8.23, 31.57], [-5.49, 11.89, 31.24], [-3.42, 14.73, 30.51], [-4.94, 9.44, 29.73], [-6.17, 14.19, 29.19], [-10.57, 7.96, 28.57], [-5.79, 11.54, 27.94], [-3.83, 14.38, 26.94], [-6.5, 13.72, 26.22], [0.33, 10.29, 43.16], [-2.3, 9.85, 42.01], [-0.46, 12.46, 41.38], [-1.78, 7.3, 40.73], [-3.11, 11.99, 40.06], [-7.5, 5.77, 39.54], [-2.78, 9.18, 38.69], [-0.73, 12.07, 38.0], [-4.34, 6.95, 37.65], [-3.44, 11.52, 37.04], [-7.03, 6.41, 36.71], [-5.01, 9.28, 36.05], [-0.23, 12.76, 35.17], [-4.66, 6.5, 34.61], [-2.91, 9.0, 34.04], [-7.4, 5.91, 33.17], [-5.39, 8.78, 32.51], [0.31, 10.23, 32.18], [-4.99, 6.04, 31.56], [-2.39, 9.69, 31.2], [-0.38, 12.57, 30.52], [-1.84, 7.22, 29.66], [-3.1, 11.99, 29.16], [-7.48, 5.64, 28.35], [-2.77, 9.35, 27.9], [-0.69, 11.84, 26.87], [-3.51, 11.58, 26.19], [3.43, 8.1, 43.16], [0.8, 7.66, 42.01], [2.64, 10.27, 41.38], [1.31, 5.11, 40.73], [-0.01, 9.8, 40.06], [-4.41, 3.58, 39.54], [0.32, 6.99, 38.69], [2.36, 9.88, 38.0], [-1.24, 4.77, 37.65], [-0.35, 9.33, 37.04], [-3.93, 4.22, 36.71], [-1.92, 7.1, 36.05], [2.86, 10.57, 35.17], [-1.57, 4.31, 34.61], [0.19, 6.81, 34.04], [-4.31, 3.72, 33.17], [-2.3, 6.59, 32.51], [3.4, 8.04, 32.18], [-1.9, 3.85, 31.56], [0.69, 7.5, 31.2], [2.73, 10.36, 30.5], [1.3, 5.02, 29.72], [-0.06, 9.74, 29.16], [-4.47, 3.51, 28.47], [0.48, 7.04, 27.9], [2.14, 9.81, 26.95], [-0.5, 9.08, 26.16], [-5.86, 14.67, 43.16], [-8.48, 14.23, 42.01], [-6.64, 16.83, 41.38], [-7.97, 11.68, 40.73], [3.08, 7.61, 40.06], [-1.32, 1.4, 39.54], [-8.97, 13.55, 38.69], [-6.92, 16.45, 38.0], [-10.52, 11.33, 37.65], [2.74, 7.14, 37.04], [-0.84, 2.04, 36.71], [1.17, 4.91, 36.05], [-6.42, 17.13, 35.17], [-10.85, 10.87, 34.61], [-9.1, 13.37, 34.04], [-1.21, 1.53, 33.17], [0.8, 4.4, 32.51], [-5.88, 14.61, 32.18], [-11.18, 10.42, 31.57], [-8.57, 14.08, 31.23], [5.79, 8.21, 30.51], [-8.0, 11.61, 29.74], [3.09, 7.61, 29.16], [-1.41, 1.39, 28.33], [-8.81, 13.67, 27.94], [-6.79, 16.43, 26.99], [2.82, 7.07, 26.18]], "relaxed_positions_A": [[0.88, 4.3, 7.24], [-8.03, 8.96, 7.44], [-8.52, 11.08, 7.31], [-5.66, 14.73, 7.47], [1.56, 2.26, 7.62], [4.66, 6.6, 7.63], [2.48, 7.08, 7.52], [-3.74, 10.77, 7.82], [-1.24, 4.23, 7.78], [-10.09, 8.77, 7.84], [1.75, 5.41, 8.94], [5.31, 7.93, 9.15], [-7.05, 9.6, 9.23], [-8.29, 14.04, 9.21], [-7.91, 11.79, 9.32], [-1.75, 7.35, 9.23], [-5.69, 12.17, 9.45], [2.13, 3.16, 9.52], [-0.47, 5.47, 9.46], [-4.81, 10.03, 9.55], [-0.74, 8.64, 10.86], [4.43, 6.73, 10.99], [2.1, 6.54, 10.94], [-0.47, 2.34, 11.12], [-1.54, 4.38, 11.2], [-7.74, 8.75, 11.21], [-5.71, 15.17, 11.26], [-8.28, 10.97, 11.44], [-10.62, 10.79, 11.43], [-5.44, 8.83, 11.52], [-1.35, 7.52, 12.8], [-5.7, 12.02, 12.87], [-8.27, 14.39, 12.89], [-0.49, 5.32, 12.97], [1.74, 5.74, 13.04], [-4.45, 10.12, 13.04], [2.08, 3.5, 13.11], [0.86, 7.94, 13.19], [-11.52, 9.57, 13.2], [-7.93, 12.17, 13.28], [3.95, 8.74, 14.61], [-4.83, 13.26, 14.7], [-2.35, 6.8, 14.71], [-8.54, 10.62, 14.84], [-7.73, 15.31, 14.93], [1.55, 2.19, 14.93], [-0.74, 2.5, 15.03], [2.35, 6.32, 15.16], [1.74, 8.61, 15.17], [-7.04, 13.13, 15.25], [-4.45, 9.71, 16.59], [2.24, 3.55, 16.66], [-0.86, 5.19, 16.67], [-11.36, 9.63, 16.76], [-1.74, 7.38, 16.83], [-7.93, 11.76, 16.83], [0.49, 7.81, 16.9], [5.18, 7.49, 16.98], [-6.68, 9.86, 16.99], [1.35, 5.61, 17.06], [-6.93, 13.05, 18.4], [1.35, 2.32, 18.48], [-4.1, 10.89, 18.5], [2.6, 6.7, 18.63], [-7.73, 8.75, 18.72], [-1.55, 4.38, 18.72], [-8.79, 10.8, 18.82], [-2.08, 6.61, 18.95], [-7.54, 15.18, 18.96], [0.74, 4.45, 19.04], [-7.53, 11.88, 20.41], [0.49, 7.69, 20.5], [-11.41, 9.94, 20.41], [-6.64, 9.73, 20.54], [-4.41, 10.17, 20.63], [1.76, 5.76, 20.6], [5.18, 7.83, 20.71], [-5.28, 12.41, 20.79], [-8.41, 13.97, 20.77], [-1.77, 7.88, 20.81], [0.92, 4.33, 22.1], [-7.95, 8.87, 22.23], [-8.63, 11.09, 22.19], [-5.47, 15.1, 22.68], [1.51, 2.17, 22.45], [-7.82, 15.19, 22.53], [2.36, 6.92, 22.59], [-3.79, 10.74, 22.74], [-1.32, 4.36, 22.64], [-10.15, 8.76, 22.8], [1.7, 5.16, 24.1], [5.8, 8.48, 25.2], [-7.23, 9.42, 24.25], [-8.45, 13.65, 23.84], [-8.14, 11.56, 24.36], [-1.86, 7.32, 24.23], [-6.0, 11.87, 23.86], [1.88, 2.95, 24.49], [-0.41, 5.72, 24.25], [-5.11, 9.87, 24.41], [-2.22, 13.05, 7.24], [1.25, 8.96, 7.44], [0.76, 11.08, 7.31], [-2.57, 5.98, 7.47], [-1.53, 11.01, 7.62], [-4.62, 6.6, 7.63], [-6.8, 7.08, 7.52], [-0.64, 2.02, 7.82], [-4.33, 12.98, 7.78], [-0.81, 8.77, 7.84], [-7.53, 5.41, 8.94], [-3.97, 7.93, 9.15], [2.23, 9.6, 9.23], [-5.19, 5.29, 9.21], [1.38, 11.79, 9.32], [-4.84, 16.1, 9.23], [-2.6, 3.42, 9.45], [-0.96, 11.91, 9.52], [-3.56, 14.22, 9.46], [-1.72, 1.28, 9.55], [-10.02, 8.64, 10.86], [-4.85, 6.73, 10.99], [-7.18, 6.54, 10.94], [-3.56, 11.09, 11.12], [-4.63, 13.13, 11.2], [1.54, 8.75, 11.21], [-2.62, 6.42, 11.26], [1.0, 10.97, 11.44], [-1.34, 10.79, 11.43], [3.84, 8.83, 11.52], [-10.63, 7.52, 12.8], [-2.6, 3.27, 12.87], [-5.18, 5.64, 12.89], [-3.58, 14.07, 12.97], [-7.54, 5.74, 13.04], [-1.35, 1.37, 13.04], [-1.01, 12.25, 13.11], [-8.43, 7.94, 13.19], [-2.24, 9.57, 13.2], [-4.83, 3.42, 13.28], [-5.33, 8.74, 14.61], [-1.74, 4.51, 14.7], [-5.45, 15.55, 14.71], [0.74, 10.62, 14.84], [-4.64, 6.56, 14.93], [-1.55, 10.94, 14.93], [-3.83, 11.25, 15.03], [-6.93, 6.32, 15.16], [-7.54, 8.61, 15.17], [-3.95, 4.38, 15.25], [-1.35, 0.96, 16.59], [-0.86, 12.3, 16.66], [-3.95, 13.94, 16.67], [-2.08, 9.63, 16.76], [-4.83, 16.13, 16.83], [1.35, 11.76, 16.83], [-8.79, 7.81, 16.9], [-4.1, 7.49, 16.98], [2.6, 9.86, 16.99], [-7.93, 5.61, 17.06], [-3.83, 4.3, 18.4], [-1.74, 11.07, 18.48], [-1.01, 2.14, 18.5], [-6.68, 6.7, 18.63], [1.55, 8.75, 18.72], [-4.64, 13.13, 18.72], [0.49, 10.8, 18.82], [-5.18, 15.36, 18.95], [-4.45, 6.43, 18.96], [-2.35, 13.2, 19.04], [-4.46, 3.14, 20.4], [-8.82, 7.61, 20.42], [-2.03, 10.15, 20.56], [2.57, 9.66, 20.58], [-1.39, 1.34, 20.62], [-7.55, 5.72, 20.63], [-4.09, 7.95, 20.59], [-2.26, 3.52, 20.73], [-5.36, 5.18, 20.74], [-4.87, 16.52, 20.86], [-2.18, 13.17, 22.45], [1.31, 8.83, 22.28], [0.82, 11.11, 22.43], [-2.39, 6.3, 22.27], [-1.54, 10.96, 22.74], [-4.68, 6.62, 22.47], [-6.94, 6.89, 22.53], [-0.77, 1.9, 22.77], [-4.53, 12.95, 22.8], [-0.9, 8.74, 22.85], [-7.39, 5.46, 24.22], [-3.94, 8.07, 23.98], [2.73, 10.0, 25.08], [-5.18, 5.29, 24.12], [1.57, 11.96, 24.39], [-4.74, 16.29, 24.39], [-2.44, 3.63, 24.31], [-0.76, 12.07, 24.85], [-3.25, 14.81, 25.1], [-1.36, 1.8, 24.9], [-2.79, 12.43, 43.31], [-5.41, 11.99, 42.17], [-3.58, 14.59, 41.53], [-4.9, 9.44, 40.88], [-6.23, 14.12, 40.21], [-10.62, 7.91, 39.69], [-5.9, 11.31, 38.84], [-3.85, 14.21, 38.16], [-7.45, 9.09, 37.8], [-6.56, 13.65, 37.19], [-10.15, 8.55, 36.86], [-8.13, 11.42, 36.2], [-3.35, 14.89, 35.33], [-7.78, 8.64, 34.76], [-6.03, 11.13, 34.2], [-10.52, 8.04, 33.33], [-8.51, 10.91, 32.66], [-2.81, 12.37, 32.33], [-8.11, 8.18, 31.71], [-5.53, 11.83, 31.39], [-3.44, 14.68, 30.67], [-4.97, 9.38, 29.9], [-6.21, 14.13, 29.31], [-10.6, 7.91, 28.69], [-5.8, 11.45, 28.09], [-3.91, 14.36, 27.03], [-6.56, 13.63, 26.36], [0.31, 10.24, 43.31], [-2.32, 9.8, 42.17], [-0.48, 12.4, 41.53], [-1.81, 7.25, 40.88], [-3.13, 11.93, 40.21], [-7.53, 5.72, 39.69], [-2.8, 9.12, 38.84], [-0.76, 12.02, 38.16], [-4.36, 6.9, 37.8], [-3.47, 11.47, 37.19], [-7.05, 6.36, 36.86], [-5.04, 9.23, 36.2], [-0.26, 12.7, 35.33], [-4.68, 6.45, 34.76], [-2.93, 8.94, 34.2], [-7.42, 5.85, 33.33], [-5.41, 8.72, 32.66], [0.28, 10.18, 32.33], [-5.02, 5.99, 31.71], [-2.43, 9.62, 31.36], [-0.42, 12.53, 30.67], [-1.87, 7.16, 29.83], [-3.13, 11.95, 29.29], [-7.53, 5.58, 28.44], [-2.81, 9.29, 28.07], [-0.66, 11.79, 26.96], [-3.51, 11.54, 26.33], [3.4, 8.05, 43.31], [0.77, 7.61, 42.17], [2.61, 10.22, 41.53], [1.29, 5.06, 40.88], [-0.04, 9.75, 40.21], [-4.44, 3.53, 39.69], [0.29, 6.94, 38.84], [2.34, 9.83, 38.16], [-1.27, 4.71, 37.8], [-0.38, 9.28, 37.19], [-3.96, 4.17, 36.86], [-1.95, 7.04, 36.2], [2.84, 10.52, 35.33], [-1.59, 4.26, 34.76], [0.16, 6.76, 34.2], [-4.33, 3.67, 33.33], [-2.32, 6.54, 32.66], [3.37, 7.99, 32.33], [-1.92, 3.8, 31.71], [0.65, 7.45, 31.36], [2.72, 10.32, 30.66], [1.27, 4.97, 29.9], [-0.08, 9.69, 29.28], [-4.5, 3.45, 28.63], [0.44, 6.97, 28.08], [2.11, 9.82, 27.04], [-0.52, 9.03, 26.35], [-5.88, 14.61, 43.31], [-8.51, 14.18, 42.17], [-6.67, 16.78, 41.53], [-7.99, 11.62, 40.88], [3.06, 7.56, 40.21], [-1.34, 1.34, 39.69], [-8.99, 13.5, 38.84], [-6.95, 16.39, 38.16], [-10.55, 11.28, 37.8], [2.72, 7.09, 37.19], [-0.87, 1.98, 36.86], [1.15, 4.86, 36.2], [-6.44, 17.08, 35.33], [-10.87, 10.82, 34.76], [-9.12, 13.32, 34.2], [-1.24, 1.48, 33.33], [0.77, 4.35, 32.66], [-5.91, 14.55, 32.33], [-11.21, 10.37, 31.71], [-8.61, 14.01, 31.39], [5.77, 8.17, 30.67], [-8.04, 11.55, 29.89], [3.08, 7.56, 29.29], [-1.43, 1.32, 28.44], [-8.88, 13.62, 28.09], [-6.79, 16.35, 27.06], [2.77, 7.02, 26.33]], "largest_force_eV_per_A": 0.009}, "notes_on_the_results": {"warnings": ["The joined cell has rearranged, moving an atom of O in Gd₂O₃ by 1.2 Å, and another search could end elsewhere."]}, "run_times": ["structure search with the learned potential PET-MAD and D3 (308 atoms): 922 s on 16 vCPUs (AMD EPYC).", "r²SCAN+rVV10 potentials and edges of a bulk crystal in our DFT code (40 atoms): 15 s on 16 vCPUs (AMD EPYC).", "HSE06 band edges of a bulk crystal in our DFT code (40 atoms): 206 s on 60 vCPUs (AMD EPYC).", "r²SCAN+rVV10 relaxation of a slab in our DFT code, 5 runs (308 atoms): 4,482 to 7,530 s each on 60 vCPUs (AMD EPYC).", "r²SCAN+rVV10 single point of a slab in our DFT code, 2 runs (308 atoms): 3,411 to 5,843 s each on 60 vCPUs (AMD EPYC).", "r²SCAN+rVV10 relaxation of a slab in our DFT code, 2 runs (200 atoms): 1,878 to 2,172 s each on 16 vCPUs (AMD EPYC).", "r²SCAN+rVV10 single point of a slab in our DFT code, 2 runs (200 atoms): 876 to 930 s each on 16 vCPUs (AMD EPYC).", "r²SCAN+rVV10 relaxation of a slab in our DFT code (108 atoms): 167 s on 16 vCPUs (AMD EPYC).", "r²SCAN+rVV10 single point of a slab in our DFT code (108 atoms): 129 s on 16 vCPUs (AMD EPYC)."]}